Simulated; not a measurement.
{"what": "One Kr atom of 25 eV hits Si₀.₅Ge₀.₅(100)-(2×1), with one Cl on each dimer atom, along the normal, as an ion from a plasma would", "aimed_at": "point 1 of an evenly scattered sequence", "series": "Other records change one of the energy, the projectile, the angle, the aim and the surface.", "method": "Born–Oppenheimer dynamics on r²SCAN forces from plane-wave PAW DFT in VASP, at a cutoff of 400 eV, with the PAW files Si_GW, Ge_d, H_GW, Cl_h and Kr_GW, the Γ point, Gaussian smearing of 0.08 eV and no dipole correction. Our script moved the atoms by velocity Verlet, with a varying time step. The slab was relaxed in r²SCAN, to forces of 0.04 eV/Å, and starts at rest, with no thermal or zero-point motion. The Kr arrives as a neutral atom with 25 eV far from the surface, and stands for an ion that has been neutralised on its way in. The atoms at the slab's back are on weak springs, with friction and a mass of at least 16 daltons, so that they take up the shock as a deep solid would. Atoms over 6.3 Å to the side of the first contact have a weaker friction, which takes up what would have spread sideways, unless the projectile has touched them or they're off their sites. Spin-polarised states are tried as atoms come loose. They're also tried every 70 steps while a bond is broken. If a trial's state is lower, and the atom or group that gains the moment is loose, that gets the difference back as motion, having been pulled back by too high a state. Otherwise the difference is lost. Whatever comes clear of the slab is taken out of the cell, and its energy is corrected for the rest of its way by calculating it and the slab apart. The run ends 60 fs after the last atom had 1 eV or was on its way out, or at a limit of time or steps. It goes on for up to 510 fs after the hardest collision while a halogen, or a projectile heavier than He, is driven in and most of the energy is potential, since it may then rebound. If a bond has changed, an atom other than H is over 2 Å from its place, or the slab has gained or lost an atom, it's then relaxed with its back held, which is a sudden quench.", "surface": "The slab was cut from the bulk crystal, with 7 atomic layers and an H-capped back. The lowest 2 layers and their H are held. The alloy is one random arrangement, with each layer half Ge and every dimer Si–Ge, whereas Ge gathers at a real face. For this impact it was repeated sideways, to 2 times the area. The cell is Ge₅₆Si₅₆Cl₁₆H₃₂, over 245 Å², and 11.2 Å thick. Here only 64 atoms count as its back, and the rest are free.", "known_errors": "This is one trajectory, and no yield or mean. The first collision changes smoothly with the aim and the energy, but what leaves and what damage stays can change wholly with a shift of a few tenths of an Å, as a real surface's vibrations would bring. The surface is undamaged, where one under a plasma is soon disordered. The electrons stay in their ground state, so an ion's neutralisation energy and any heating of the electrons are left out. Along the part of its path that lies no more than 1 Å outside the slab, Lindhard and Scharff's formula puts the projectile's loss to them at 0.5 eV (2% of its energy), which is only a rough guide for so slow an atom. The usual cells' sizes and frictions were tested with the learned potential NEP89 and a ZBL repulsion, on 780 impacts of Ar at 25 to 75 eV on 13 surfaces, against cells of about 800 to 1,500 atoms, which for the amorphous ones were wider but no deeper. The projectile's fate was the same in 97%, and the energy that it kept differed by a mean 0.4% of the impact's. Where either cell lost an atom off its top, both lost as many in about 70%. The counts of broken bonds differed by 28% of their mean. This sort of impact hasn't been checked against measurements.", "depths": "Depths count down from the host's top, which is the highest atom of its own elements in the slab at rest, outside any loose molecule, and are negative above that. Bonds are judged by distance.", "first_atoms_near_the_line_of_flight_in_r²SCAN": [{"atom": "Cl", "depth_Å": -2.04, "off_the_line_by_Å": 0.53, "bonded_to": "1 Ge", "its_shortest_bond_Å": 2.17, "Bader_charge_e": -0.52}, {"atom": "Ge", "depth_Å": 0.01, "off_the_line_by_Å": 1.22, "bonded_to": "2 Ge, 1 Si and 1 Cl", "its_shortest_bond_Å": 2.17, "Bader_charge_e": 0.43}, {"atom": "Ge", "depth_Å": 1.21, "off_the_line_by_Å": 1.98, "bonded_to": "3 Ge and 1 Si", "its_shortest_bond_Å": 2.38, "Bader_charge_e": -0.12}, {"atom": "Si", "depth_Å": 3.93, "off_the_line_by_Å": 1.53, "bonded_to": "3 Ge and 1 Si", "its_shortest_bond_Å": 2.37, "Bader_charge_e": 0.27}], "outcome_in_r²SCAN": "The Kr is reflected, and keeps 0.99 eV (4.0% of its energy). Nothing else leaves within 583 fs. Once relaxed, atoms of the slab that have moved by over 1 Å: 1 Ge, 1 Si and 2 Cl (the deepest began 4.1 Å beneath the host's top). The furthest move is 4.16 Å. Bonds between its remaining atoms that are broken: 5 Ge–Si, 2 Ge–Ge and 1 Ge–Cl. New ones: 4 Ge–Si, 3 Ge–Ge and 1 Si–Cl (2.06 to 2.81 Å).", "the_trajectory_in_r²SCAN": {"fs": 583, "steps": 208, "the_projectile's_greatest_depth_Å": -2.49, "its_closest_approaches_Å": {"Cl": 1.83}, "falls_to_a_lower_electronic_state": ["0.02 eV at 172 fs"], "what_came_clear": [{"what": "Kr", "through": "the top", "clear_after_fs": 523, "kinetic_energy_far_away_eV": 0.99, "degrees_from_the_normal": 7, "turned_by_degrees": 173, "cost_of_the_rest_of_its_way_when_taken_out_eV": 0.02}], "greatest_kinetic_energy_of_one_of_the_slab's_atoms_eV": {"Si": {"in_the_trajectory": 3.87, "from_a_head-on_collision_of_two_free_atoms": 18.8}, "Ge": {"in_the_trajectory": 13.95, "from_a_head-on_collision_of_two_free_atoms": 24.87}, "Cl": {"in_the_trajectory": 5.41, "from_a_head-on_collision_of_two_free_atoms": 20.89}}, "where_the_energy_is_at_the_end_eV": {"the_motion_of_all_that_left": 0.99, "the_motion_of_all_that_stayed": 4.44, "potential_energy": 11.49, "taken_up_by_friction": 8.32, "lost_in_changes_of_electronic_state": 0.02, "lost_by_the_total's_error": -0.26}, "some_steps": {"columns": ["fs", "the projectile's depth, Å", "its kinetic energy, eV", "its nearest atom, Å", "the slab's kinetic energy, eV", "the potential energy, eV"], "rows": [[1.3, -5.79, 25.02, "Cl 3.79", 0.0, -0.02], [9.8, -5.14, 24.96, "Cl 3.15", 0.0, 0.06], [18.5, -4.49, 24.11, "Cl 2.52", 0.02, 0.9], [27.5, -3.85, 19.12, "Cl 1.98", 0.71, 5.21], [33.7, -3.47, 12.16, "Cl 1.83", 3.65, 9.25], [41.1, -3.15, 6.19, "Cl 1.96", 6.57, 12.29], [61.5, -2.75, 4.26, "Cl 2.35", 15.86, 4.94], [82.9, -2.59, 3.55, "Cl 2.52", 12.07, 9.49], [187.0, -2.51, 0.54, "Cl 2.86", 7.5, 15.31], [313.0, -2.99, 0.55, "Cl 3.00", 6.56, 14.25], [397.0, -3.82, 0.83, "Cl 3.03", 6.05, 13.0], [523.0, -5.7, 1.01, "Cl 4.19", 5.33, 11.49], [565.0, null, null, null, 4.26, 11.97]]}}, "the_hardest_collision": {"about": "The step with the greatest force on the projectile, before anything had left. Its potential energy counts from the slab at rest and the projectile far away, and is a single point in each method on r²SCAN's structures. ", "fs": 33.7, "depth_Å": -3.47, "nearest_atom": "Cl", "distance_Å": 1.83, "r²SCAN_force_eV_per_Å": 24.3, "the_projectile's_kinetic_energy_eV": 12.16, "potential_energy_eV": {"r²SCAN": 9.25, "r²SCAN+rVV10": 9.13, "PBEsol": 8.59, "RPBE": 9.44}, "the_methods'_spread": "0.85 eV, which is 3% of the impact's energy"}, "afterwards": {"about": "The slab was relaxed in r²SCAN to forces of 0.07 eV/Å, which can leave a few tenths of an eV of strain. The lasting energy is that of this slab, and of each atom or group that was taken out, relaxed and at rest, over the untouched slab's and the free projectile's. The other methods' are single points on r²SCAN's structures. One k-point couples the damage to its periodic images, so each method's value includes +0.38 eV, by which a shifted 2×2 mesh changes r²SCAN's on the same structures.", "lasting_energy_eV (negative is downhill)": {"r²SCAN": 5.53, "r²SCAN+rVV10": 5.41, "PBEsol": 4.56, "RPBE": 5.12}, "methods_on_its_sign": "they agree", "starting_places_with_no_like_atom_within_1_Å": "1 Ge, 1 Si and 2 Cl", "the_furthest_moves_of_over_1_Å": ["Ge from -0.79 0.93 -0.01 to -1.81 1.59 -3.99", "Si from -1.61 1.77 -4.08 to -0.07 3.28 -4.77", "Cl from -0.28 0.45 2.04 to -1.72 1.97 1.35", "Cl from -3.00 3.23 1.90 to -4.12 4.23 1.36"]}, "tests": [{"test": "The whole impact again in PBEsol, on the slab relaxed in that at the same lattice", "outcome": "The Kr is reflected, and keeps 1.53 eV (6.1% of its energy). Nothing else leaves within 629 fs. Once relaxed, atoms of the slab that have moved by over 1 Å: 1 Ge, 1 Si and 2 Cl (the deepest began 4.0 Å beneath the host's top). The furthest move is 4.07 Å. Bonds between its remaining atoms that are broken: 2 Ge–Si, 2 Ge–Ge, 1 Si–Si and 1 Ge–Cl. New ones: 5 Ge–Si, 3 Ge–Ge, 2 Si–Si and 1 Si–Cl (2.06 to 2.83 Å).", "the_projectile's_greatest_depth_Å": -1.7, "the_fastest_recoil_eV": 14.08}, {"test": "The whole impact again in RPBE, on the slab relaxed in that at the same lattice", "outcome": "The Kr is reflected, and keeps 1.47 eV (5.9% of its energy). Nothing else leaves within 554 fs. Once relaxed, atoms of the slab that have moved by over 1 Å: 1 Ge, 1 Si and 2 Cl (the deepest began 4.2 Å beneath the host's top). The furthest move is 4.15 Å. Bonds between its remaining atoms that are broken: 2 Ge–Si, 2 Ge–Ge, 1 Si–Si and 1 Ge–Cl. New ones: 5 Ge–Si, 3 Ge–Ge, 2 Si–Si and 1 Si–Cl (2.08 to 2.89 Å).", "the_projectile's_greatest_depth_Å": -2.52, "the_fastest_recoil_eV": 14.13}], "starting_structure": {"about": "36 atoms at and beneath the first contact, relaxed in r²SCAN. All places are in Cartesian Å, with x and y from the aim, and z from the host's top. The line of flight crosses x = y = 0 at z = 4.03.", "cell": [[11.067, 11.067, 0.0], [-11.067, 11.067, 0.0], [0.0, 0.0, 25.2]], "r²SCAN_gap_on_these_k-points_eV": 1.31, "atoms": ["Cl -0.28 0.45 2.04", "Cl 5.23 0.29 2.00", "Cl -5.83 0.29 2.00", "Cl -0.29 -5.15 1.97", "Cl 2.46 3.15 1.93", "Cl -3.05 -2.46 1.90", "Cl -3.00 3.23 1.90", "Cl 2.50 -2.33 1.85", "Si 2.00 3.64 0.00", "Ge -0.79 0.93 -0.01", "Si -2.51 2.70 -0.02", "Si -3.53 -1.95 -0.02", "Ge -5.28 -0.21 -0.04", "Ge 5.79 -0.21 -0.04", "Ge 0.26 5.39 -0.06", "Ge 0.26 -5.68 -0.06", "Si 2.99 -2.85 -0.07", "Ge -1.72 -0.98 -1.21", "Ge -4.33 1.70 -1.21", "Ge 3.81 4.57 -1.22", "Si 1.22 -3.83 -1.25", "Ge 1.10 1.83 -1.28", "Si -1.58 4.45 -1.30", "Si -4.45 -3.69 -1.30", "Si 3.95 -1.10 -1.32", "Ge -0.21 -2.40 -2.53", "Si 2.55 0.37 -2.58", "Si -0.27 3.15 -2.77", "Ge -3.01 0.38 -2.78", "Si 1.16 -0.99 -3.93", "Ge -1.65 -3.79 -3.99", "Si 3.88 1.73 -4.02", "Si -1.61 1.77 -4.08", "Ge 1.11 4.50 -4.16", "Ge -4.44 -1.01 -4.16", "Ge -0.22 0.35 -5.36"]}, "run_times": ["r²SCAN relaxation in VASP (160 atoms): 1,441 s on 32 vCPUs (AMD EPYC).", "single points of a free atom or molecule in VASP, in several spin states (r²SCAN) (1 atoms): 33 s on 16 vCPUs (AMD EPYC).", "a leg of a r²SCAN trajectory in VASP, 7 runs (161 atoms): 6,547 to 7,910 s each on 32 vCPUs (AMD EPYC, Intel Xeon).", "single points in VASP (r²SCAN, r²SCAN+rVV10, PBEsol, RPBE), 3 runs (160 to 161 atoms): 435 to 463 s each on 32 vCPUs (AMD EPYC, Intel Xeon).", "single points of a free atom or molecule in VASP, in several spin states (r²SCAN, r²SCAN+rVV10, PBEsol, RPBE) (1 atoms): 46 s on 16 vCPUs (AMD EPYC).", "r²SCAN relaxation in VASP, after an impact (160 atoms): 3,742 s on 32 vCPUs (Intel Xeon).", "single point in VASP (r²SCAN), 2 runs (160 atoms): 576 to 994 s each on 32 vCPUs (Intel Xeon).", "r²SCAN single point in VASP, with Bader's charges by critic2 (160 atoms): 455 s on 32 vCPUs (AMD EPYC).", "PBEsol relaxation in VASP (160 atoms): 985 s on 32 vCPUs (AMD EPYC).", "single points of a free atom or molecule in VASP, in several spin states (PBEsol) (1 atoms): 14 s on 16 vCPUs (AMD EPYC).", "a leg of a PBEsol trajectory in VASP, 3 runs (161 atoms): 3,287 to 7,311 s each on 32 vCPUs (AMD EPYC, Intel Xeon).", "PBEsol relaxation in VASP, after an impact (160 atoms): 1,973 s on 32 vCPUs (AMD EPYC).", "RPBE relaxation in VASP (160 atoms): 1,691 s on 32 vCPUs (AMD EPYC).", "single points of a free atom or molecule in VASP, in several spin states (RPBE) (1 atoms): 16 s on 16 vCPUs (AMD EPYC).", "a leg of a RPBE trajectory in VASP, 3 runs (161 atoms): 651 to 7,300 s each on 32 vCPUs (AMD EPYC, Intel Xeon).", "RPBE relaxation in VASP, after an impact (160 atoms): 1,947 s on 32 vCPUs (Intel Xeon)."]}